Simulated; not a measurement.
{"series": "Ideal strengths of diamond-cubic Si", "what_changes": "the load", "about": "These values are gathered from the members' own records, and the series may have further members that aren't given here. A pair of members is compared in the methods that have both. The methods disagree on it if two put it in opposite orders, each by more than any stated margin, and it's otherwise too close to tell if one is within that margin. Signs are counted likewise. A percentage is null where the mean size is within the margin. Agreement between methods doesn't show that they're right.", "quantities": [{"quantity": "the peak stress, in GPa", "methods_and_checks": [{"for": ["tension along [1 0 0]", "tension along [1 1 0]", "tension along [1 1 1]", "tension along [2 1 0]", "tension along [2 1 1]", "tension along [2 2 1]"], "about": "The ideal strength is the first peak of the true stress against the engineering strain, along a path that keeps the cell's periodicity and the symmetry that the load leaves. It is an upper bound for a crystal with no defects, and real ones usually fail far below it. Each functional followed its own path in VASP 6.6.1 (a patched build), but any value of HSE06's is an estimate from a single point. On the cases calculated so far, the main method missed its check against published measurements, most of them taken from abstracts or at second hand: the limit in tension should be at least the strength of the best whiskers, nanowires and sheets, and was 2.4 times that at the median of 31 axes. But it was over 10% below in 5, mostly fcc metals along [1 1 0], whose measurements are themselves doubtful. Over all, the order was right in 84% of the pairs whose measurements differ by over 30%."}, {"for": ["compression along [1 0 0]", "compression along [1 1 0]", "compression along [1 1 1]", "uniaxial strain normal to (1 0 0)", "uniaxial strain normal to (1 1 0)", "uniaxial strain normal to (1 1 1)", "biaxial tension in (1 0 0)", "biaxial tension in (1 1 0)", "biaxial tension in (1 1 1)", "hydrostatic tension"], "about": "The ideal strength is the first peak of the true stress against the engineering strain, along a path that keeps the cell's periodicity and the symmetry that the load leaves. It is an upper bound for a crystal with no defects, and real ones usually fail far below it. Each functional followed its own path in VASP 6.6.1 (a patched build), but any value of HSE06's is an estimate from a single point. Values of this sort haven't been checked against measurements."}, {"for": ["shear on (0 0 1) along [1 0 0]", "shear on (0 0 1) along [1 1 0]", "shear on (1 1 0) along [0 0 1]", "shear on (1 1 0) along [1 -1 0]", "shear on (1 1 1) along [-1 -1 2]", "shear on (1 1 1) along [1 -1 0]", "shear on (1 1 1) along [1 1 -2]"], "about": "The ideal strength is the first peak of the true stress against the engineering strain, along a path that keeps the cell's periodicity and the symmetry that the load leaves. It is an upper bound for a crystal with no defects, and real ones usually fail far below it. Each functional followed its own path in VASP 6.6.1 (a patched build), but any value of HSE06's is an estimate from a single point. On the cases calculated so far, the main method missed its check against published measurements, most of them taken from abstracts or at second hand: a crystal's lowest limit in shear differed from the stress at an indenter's first pop-in by 38% (1.9 GPa) at the median of 22 crystals, and was the higher in 12, and the order was right in 83% of the pairs whose measurements differ by over 30%."}], "members": [{"member": "tension along [1 0 0]", "note": "HSE06's estimate is rough, since on its coarser k-mesh the same estimate of r²SCAN's own stress is 9% off.", "r2SCAN": 30.6, "PBEsol": 25.7, "RPBE": 25.9, "HSE06": 31.1}, {"member": "tension along [1 1 0]", "note": "HSE06's estimate is rough, since on its coarser k-mesh the same estimate of r²SCAN's own stress is 13% off.", "r2SCAN": 21.1, "PBEsol": 16.5, "RPBE": 18.1, "HSE06": 21.5}, {"member": "tension along [1 1 1]", "r2SCAN": 21.4, "PBEsol": 20.3, "RPBE": 18.4, "HSE06": 22.4}, {"member": "tension along [2 1 0]", "note": "HSE06's estimate is rough, since on its coarser k-mesh the same estimate of r²SCAN's own stress is 10% off.", "r2SCAN": 21.9, "PBEsol": 17.5, "RPBE": 19.1, "HSE06": 21.9}, {"member": "tension along [2 1 1]", "note": "HSE06's estimate is rough, since on its coarser k-mesh the same estimate of r²SCAN's own stress is 6% off.", "r2SCAN": 22.1, "PBEsol": 20.3, "RPBE": 19.1, "HSE06": 23.9}, {"member": "tension along [2 2 1]", "r2SCAN": 22.2, "PBEsol": 18.7, "RPBE": 19.1, "HSE06": 23.4}, {"member": "compression along [1 0 0]", "note": "HSE06's estimate is rough, since on its coarser k-mesh the same estimate of r²SCAN's own stress is 10% off.", "r2SCAN": 13.5, "PBEsol": 9.8, "RPBE": 11.4, "HSE06": 13.7}, {"member": "compression along [1 1 0]", "note": "HSE06's estimate is rough, since on its coarser k-mesh the same estimate of r²SCAN's own stress is 23% off.", "r2SCAN": 24.9, "PBEsol": 18.6, "RPBE": 21.5, "HSE06": 25.0}, {"member": "compression along [1 1 1]", "note": "HSE06's estimate is rough, since on its coarser k-mesh the same estimate of r²SCAN's own stress is 11% off.", "r2SCAN": 31.3, "PBEsol": 22.1, "RPBE": 25.0, "HSE06": 29.0}, {"member": "shear on (0 0 1) along [1 0 0]", "note": "In r²SCAN the path becomes unstable at about 24.3% strain and 14.8 GPa, which is 99% of its highest stress, by a long elastic wave that runs along about (-1, 0, 0.3) in x, y and z and moves the atoms along (0.1, 0, 1). Beyond that the crystal would leave this path. It may fail there, or turn into a less symmetric form that carries more, which wasn't followed.", "r2SCAN": 14.9, "PBEsol": 11.0, "RPBE": 12.9, "HSE06": 17.3}, {"member": "shear on (0 0 1) along [1 1 0]", "note": "HSE06's estimate is rough, since on its coarser k-mesh the same estimate of r²SCAN's own stress is 10% off.", "r2SCAN": 16.9, "PBEsol": 12.9, "RPBE": 14.3, "HSE06": 16.4}, {"member": "shear on (1 1 0) along [0 0 1]", "r2SCAN": 19.2, "PBEsol": 15.3, "RPBE": 16.4, "HSE06": 19.3}, {"member": "shear on (1 1 0) along [1 -1 0]", "note": "HSE06's estimate is rough, since on its coarser k-mesh the same estimate of r²SCAN's own stress is 8% off.", "r2SCAN": 10.5, "PBEsol": 7.45, "RPBE": 8.79, "HSE06": 10.3}, {"member": "shear on (1 1 1) along [-1 -1 2]", "note": "In r²SCAN the path becomes unstable at about 23.4% strain and 13.7 GPa, which is 98% of its highest stress, by a long elastic wave that runs along about (-1, 0, 0.1) in x, y and z and moves the atoms along (0, 0, 1). Beyond that the crystal would leave this path. It may fail there, or turn into a less symmetric form that carries more, which wasn't followed. HSE06's estimate is rough, since on its coarser k-mesh the same estimate of r²SCAN's own stress is 26% off.", "r2SCAN": 13.9, "PBEsol": 10.8, "RPBE": 11.8, "HSE06": 14.7}, {"member": "shear on (1 1 1) along [1 -1 0]", "note": "HSE06's estimate is rough, since on its coarser k-mesh the same estimate of r²SCAN's own stress is 6% off.", "r2SCAN": 10.4, "PBEsol": 7.64, "RPBE": 8.8, "HSE06": 10.1}, {"member": "shear on (1 1 1) along [1 1 -2]", "note": "HSE06's estimate is rough, since on its coarser k-mesh the same estimate of r²SCAN's own stress is 8% off.", "r2SCAN": 9.25, "PBEsol": 6.68, "RPBE": 7.8, "HSE06": 9.26}, {"member": "uniaxial strain normal to (1 0 0)", "note": "HSE06's estimate is rough, since on its coarser k-mesh the same estimate of r²SCAN's own stress is 7% off.", "r2SCAN": 30.0, "PBEsol": 27.1, "RPBE": 25.6, "HSE06": 31.0}, {"member": "uniaxial strain normal to (1 1 0)", "note": "HSE06's estimate is rough, since on its coarser k-mesh the same estimate of r²SCAN's own stress is 7% off.", "r2SCAN": 23.2, "PBEsol": 22.0, "RPBE": 20.2, "HSE06": 25.2}, {"member": "uniaxial strain normal to (1 1 1)", "r2SCAN": 20.9, "PBEsol": 20.0, "RPBE": 18.0, "HSE06": 22.6}, {"member": "biaxial tension in (1 0 0)", "note": "HSE06's estimate is rough, since on its coarser k-mesh the same estimate of r²SCAN's own stress is 10% off.", "r2SCAN": 17.0, "PBEsol": 13.1, "RPBE": 14.5, "HSE06": 17.9}, {"member": "biaxial tension in (1 1 0)", "r2SCAN": 18.7, "PBEsol": 17.8, "RPBE": 15.9, "HSE06": 19.8}, {"member": "biaxial tension in (1 1 1)", "r2SCAN": 18.7, "PBEsol": 17.9, "RPBE": 16.0, "HSE06": 19.6}, {"member": "hydrostatic tension", "r2SCAN": 15.6, "PBEsol": 14.9, "RPBE": 13.3, "HSE06": 16.0}], "agreement": {"margin": 0.2, "all methods": {"on_each_member's_sign": {"agree": 23, "disagree": 0}, "on_each_pair's_order": {"agree": 220, "disagree": 21, "too_close_to_tell": 12}}, "PBEsol against r2SCAN": {"on_each_member's_sign": {"agree": 23, "disagree": 0}, "on_each_pair's_order": {"agree": 224, "disagree": 19, "too_close_to_tell": 10}, "mean_difference": -3.22, "mean_absolute_difference_as_percent_of_the_mean_size": 16.5, "mean_absolute_difference_in_changes_between_members_as_percent_of_their_mean_size": 30.8}, "RPBE against r2SCAN": {"on_each_member's_sign": {"agree": 23, "disagree": 0}, "on_each_pair's_order": {"agree": 244, "disagree": 2, "too_close_to_tell": 7}, "mean_difference": -2.88, "mean_absolute_difference_as_percent_of_the_mean_size": 14.8, "mean_absolute_difference_in_changes_between_members_as_percent_of_their_mean_size": 15.6}, "HSE06 against r2SCAN": {"on_each_member's_sign": {"agree": 23, "disagree": 0}, "on_each_pair's_order": {"agree": 236, "disagree": 8, "too_close_to_tell": 9}, "mean_difference": 0.574, "mean_absolute_difference_as_percent_of_the_mean_size": 4.4, "mean_absolute_difference_in_changes_between_members_as_percent_of_their_mean_size": 15.4}}}, {"quantity": "the strain at the peak, in per cent", "methods_and_checks": [{"for": ["tension along [1 0 0]", "tension along [1 1 0]", "tension along [1 1 1]", "tension along [2 1 0]", "tension along [2 1 1]", "tension along [2 2 1]"], "about": "The ideal strength is the first peak of the true stress against the engineering strain, along a path that keeps the cell's periodicity and the symmetry that the load leaves. It is an upper bound for a crystal with no defects, and real ones usually fail far below it. Each functional followed its own path in VASP 6.6.1 (a patched build), but any value of HSE06's is an estimate from a single point. On the cases calculated so far, the main method missed its check against published measurements, most of them taken from abstracts or at second hand: the limit in tension should be at least the strength of the best whiskers, nanowires and sheets, and was 2.4 times that at the median of 31 axes. But it was over 10% below in 5, mostly fcc metals along [1 1 0], whose measurements are themselves doubtful. Over all, the order was right in 84% of the pairs whose measurements differ by over 30%."}, {"for": ["compression along [1 0 0]", "compression along [1 1 0]", "compression along [1 1 1]", "uniaxial strain normal to (1 0 0)", "uniaxial strain normal to (1 1 0)", "uniaxial strain normal to (1 1 1)", "biaxial tension in (1 0 0)", "biaxial tension in (1 1 0)", "biaxial tension in (1 1 1)", "hydrostatic tension"], "about": "The ideal strength is the first peak of the true stress against the engineering strain, along a path that keeps the cell's periodicity and the symmetry that the load leaves. It is an upper bound for a crystal with no defects, and real ones usually fail far below it. Each functional followed its own path in VASP 6.6.1 (a patched build), but any value of HSE06's is an estimate from a single point. Values of this sort haven't been checked against measurements."}, {"for": ["shear on (0 0 1) along [1 0 0]", "shear on (0 0 1) along [1 1 0]", "shear on (1 1 0) along [0 0 1]", "shear on (1 1 0) along [1 -1 0]", "shear on (1 1 1) along [-1 -1 2]", "shear on (1 1 1) along [1 -1 0]", "shear on (1 1 1) along [1 1 -2]"], "about": "The ideal strength is the first peak of the true stress against the engineering strain, along a path that keeps the cell's periodicity and the symmetry that the load leaves. It is an upper bound for a crystal with no defects, and real ones usually fail far below it. Each functional followed its own path in VASP 6.6.1 (a patched build), but any value of HSE06's is an estimate from a single point. On the cases calculated so far, the main method missed its check against published measurements, most of them taken from abstracts or at second hand: a crystal's lowest limit in shear differed from the stress at an indenter's first pop-in by 38% (1.9 GPa) at the median of 22 crystals, and was the higher in 12, and the order was right in 83% of the pairs whose measurements differ by over 30%."}], "members": [{"member": "tension along [1 0 0]", "note": "HSE06's estimate is rough, since on its coarser k-mesh the same estimate of r²SCAN's own stress is 9% off.", "r2SCAN": 27.5, "PBEsol": 25.0, "RPBE": 27.5}, {"member": "tension along [1 1 0]", "note": "HSE06's estimate is rough, since on its coarser k-mesh the same estimate of r²SCAN's own stress is 13% off.", "r2SCAN": 25.0, "PBEsol": 17.5, "RPBE": 25.0}, {"member": "tension along [1 1 1]", "r2SCAN": 17.5, "PBEsol": 20.0, "RPBE": 17.5}, {"member": "tension along [2 1 0]", "note": "HSE06's estimate is rough, since on its coarser k-mesh the same estimate of r²SCAN's own stress is 10% off.", "r2SCAN": 22.5, "PBEsol": 17.5, "RPBE": 22.5}, {"member": "tension along [2 1 1]", "note": "HSE06's estimate is rough, since on its coarser k-mesh the same estimate of r²SCAN's own stress is 6% off.", "r2SCAN": 20.0, "PBEsol": 22.5, "RPBE": 20.0}, {"member": "tension along [2 2 1]", "r2SCAN": 22.5, "PBEsol": 20.0, "RPBE": 22.5}, {"member": "compression along [1 0 0]", "note": "HSE06's estimate is rough, since on its coarser k-mesh the same estimate of r²SCAN's own stress is 10% off.", "r2SCAN": 22.0, "PBEsol": 16.0, "RPBE": 18.0}, {"member": "compression along [1 1 0]", "note": "HSE06's estimate is rough, since on its coarser k-mesh the same estimate of r²SCAN's own stress is 23% off.", "r2SCAN": 14.0, "PBEsol": 13.0, "RPBE": 14.0}, {"member": "compression along [1 1 1]", "note": "HSE06's estimate is rough, since on its coarser k-mesh the same estimate of r²SCAN's own stress is 11% off.", "r2SCAN": 20.0, "PBEsol": 18.0, "RPBE": 18.0}, {"member": "shear on (0 0 1) along [1 0 0]", "note": "In r²SCAN the path becomes unstable at about 24.3% strain and 14.8 GPa, which is 99% of its highest stress, by a long elastic wave that runs along about (-1, 0, 0.3) in x, y and z and moves the atoms along (0.1, 0, 1). Beyond that the crystal would leave this path. It may fail there, or turn into a less symmetric form that carries more, which wasn't followed.", "r2SCAN": 25.6, "PBEsol": 22.3, "RPBE": 24.5}, {"member": "shear on (0 0 1) along [1 1 0]", "note": "HSE06's estimate is rough, since on its coarser k-mesh the same estimate of r²SCAN's own stress is 10% off.", "r2SCAN": 28.0, "PBEsol": 24.5, "RPBE": 26.8}, {"member": "shear on (1 1 0) along [0 0 1]", "r2SCAN": 31.5, "PBEsol": 28.0, "RPBE": 28.0}, {"member": "shear on (1 1 0) along [1 -1 0]", "note": "HSE06's estimate is rough, since on its coarser k-mesh the same estimate of r²SCAN's own stress is 8% off.", "r2SCAN": 35.0, "PBEsol": 31.5, "RPBE": 31.5}, {"member": "shear on (1 1 1) along [-1 -1 2]", "note": "In r²SCAN the path becomes unstable at about 23.4% strain and 13.7 GPa, which is 98% of its highest stress, by a long elastic wave that runs along about (-1, 0, 0.1) in x, y and z and moves the atoms along (0, 0, 1). Beyond that the crystal would leave this path. It may fail there, or turn into a less symmetric form that carries more, which wasn't followed. HSE06's estimate is rough, since on its coarser k-mesh the same estimate of r²SCAN's own stress is 26% off.", "r2SCAN": 24.5, "PBEsol": 22.9, "RPBE": 22.8}, {"member": "shear on (1 1 1) along [1 -1 0]", "note": "HSE06's estimate is rough, since on its coarser k-mesh the same estimate of r²SCAN's own stress is 6% off.", "r2SCAN": 28.0, "PBEsol": 24.5, "RPBE": 28.0}, {"member": "shear on (1 1 1) along [1 1 -2]", "note": "HSE06's estimate is rough, since on its coarser k-mesh the same estimate of r²SCAN's own stress is 8% off.", "r2SCAN": 35.0, "PBEsol": 28.0, "RPBE": 28.0}, {"member": "uniaxial strain normal to (1 0 0)", "note": "HSE06's estimate is rough, since on its coarser k-mesh the same estimate of r²SCAN's own stress is 7% off.", "r2SCAN": 30.0, "PBEsol": 30.0, "RPBE": 30.0}, {"member": "uniaxial strain normal to (1 1 0)", "note": "HSE06's estimate is rough, since on its coarser k-mesh the same estimate of r²SCAN's own stress is 7% off.", "r2SCAN": 27.0, "PBEsol": 27.0, "RPBE": 24.0}, {"member": "uniaxial strain normal to (1 1 1)", "r2SCAN": 18.0, "PBEsol": 18.0, "RPBE": 18.0}, {"member": "biaxial tension in (1 0 0)", "note": "HSE06's estimate is rough, since on its coarser k-mesh the same estimate of r²SCAN's own stress is 10% off.", "r2SCAN": 18.0, "PBEsol": 14.0, "RPBE": 16.0}, {"member": "biaxial tension in (1 1 0)", "r2SCAN": 18.0, "PBEsol": 18.0, "RPBE": 16.0}, {"member": "biaxial tension in (1 1 1)", "r2SCAN": 18.0, "PBEsol": 20.0, "RPBE": 18.0}, {"member": "hydrostatic tension", "r2SCAN": 14.0, "PBEsol": 14.0, "RPBE": 14.0}], "agreement": {"margin": 2.0, "all methods": {"on_each_member's_sign": {"agree": 23, "disagree": 0}, "on_each_pair's_order": {"agree": 155, "disagree": 13, "too_close_to_tell": 85}}, "PBEsol against r2SCAN": {"on_each_member's_sign": {"agree": 23, "disagree": 0}, "on_each_pair's_order": {"agree": 169, "disagree": 10, "too_close_to_tell": 74}, "mean_difference": -2.15, "mean_absolute_difference_as_percent_of_the_mean_size": 11.7, "mean_absolute_difference_in_changes_between_members_as_percent_of_their_mean_size": 45.8}, "RPBE against r2SCAN": {"on_each_member's_sign": {"agree": 23, "disagree": 0}, "on_each_pair's_order": {"agree": 185, "disagree": 0, "too_close_to_tell": 68}, "mean_difference": -1.35, "mean_absolute_difference_as_percent_of_the_mean_size": 5.7, "mean_absolute_difference_in_changes_between_members_as_percent_of_their_mean_size": 26.4}}}]}